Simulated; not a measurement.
{"series": "Thermal ALD on CoAl(110) from Co(iPr-amd)2", "what_changes": "the co-reactant", "about": "These values are gathered from the members' own records, and the series may have further members that aren't given here. A pair of members is compared in the methods that have both. The methods disagree on it if two put it in opposite orders, each by more than any stated margin, and it's otherwise too close to tell if one is within that margin. Signs are counted likewise. A percentage is null where the mean size is within the margin. Agreement between methods doesn't show that they're right.", "quantities": [{"quantity": "the lowest temperature at which the film grows, limited or not, in K", "methods_and_checks": ["Our own mean-field simulations of thermal ALD on one face of the film, every 25 °C from 50 to 650 °C, with rate constants from plane-wave DFT: rev-vdW-DF2's structures and vibrations, and each functional's single points. Doses are 10 Pa of the precursor for 2 s and 100 Pa of each co-reactant for 10 s. optB88-vdW is close kin to rev-vdW-DF2, and RPBE has no dispersion, which can give a molecule a false barrier to landing. The model has only the film's own surface and buries free carbon only where a quantity says so, so it can miss the decomposition that ends a real window. It assumes that by-products never return, so that an uphill cycle can run, that a dose of Si or B limits itself, and that just one layer of a compound film can react in a cycle, and mixes freely. It also assumes that H and a co-reactant's own species don't crowd the precursor's, though in DFT's layers they do. Many windows rest on that, so a note gives rev-vdW-DF2's value with shared crowding where it differs. Each cycle has its own list of steps, whose choice can change a carbon-bearing precursor's growth hundreds of times, and decide whether there is any. A full layer can jam, since a step's products need their whole size in it, which can give a false lack of growth. Growth can be very sensitive to those sizes: making one residue 7% smaller cut one cycle's a hundredfold, and giving fragments that differ only in H their own sizes, in place of one, moved some onsets by over 200 K, in several functionals alike. Growth counts as the film's where it's near its composition, the precursor doesn't go on depositing with its residues, and no one foreign solid stays favoured, with over one atom a nm² of its foreign elements on the face, through all the doses (in unlimited growth, the precursor's) of the last cycle, or of most of the last ones where they swing. One usually is after some dose, so a real film may be impure. Growth doesn't count as self-limited where a longer dose of the precursor, or of a co-reactant with Al or Zn, was found to raise the deposit steeply, to several layers. All four functionals put every checked deposition from a halide, a carbonyl or RuO4 too far uphill, by about half of its enthalpy's mean size, so a lack of growth, or etching, may be false even where they agree. This model missed our pass mark against published processes (70% of each outcome right, and temperatures within 50 K, better than guessing their median and 75% in order). So did an earlier version, whose cases guided its changes. It ran at its own doses, on flat faces, and is fitted to no case, but wasn't built blind to any. Growth counted, self-limited or not, at any temperature that the paper tried, unless one foreign solid stayed favoured. The figures are rev-vdW-DF2's. Its new cases are too few for a pass. Of 6 processes that grew the metal, it grew it in 3, but all of those are just old cases with one more dose. In 6 that grew an oxide or a nitride, it grew no metal, but nothing else either. For 7 precursors, its temperatures of decomposition were a mean 219 K from the published ones (42% of the absolute temperature; +162 K with its sign), or 120 K (23%; +40 K) if their carbon can become graphite, against 85 K for guessing their median. Many of the published ones are only upper bounds, and one is disputed. On the old cases, which are no test of the changes, it grew the metal in 19 of the 24 that did (RPBE in 4, and rev-vdW-DF2 in 2 if every adsorbate crowds every other), and wrongly in 3 of the 11 that didn't. It was off by 78 K (16%; +58 K) in 18 lowest reported temperatures of growth, against 47 K for guessing, and by 267 K (50%; +255 K) in 8 of decomposition, or 126 K (24%; +37 K) with graphite, against 86 K. Temperatures outside 50 to 650 °C count as those ends, and without graphite 9 of the 15 precursors didn't decompose below 650 °C. Most of the processes that grew the metal burn the ligands of Ru, Rh or Ir, and none confirms the model's growth from a chloride, or of a silicide or an aluminide. The model also missed our pass mark on published processes for Co, Cu, Ni, Pt, W and four nitrides, with no silicide or aluminide among them. They were listed beforehand, but the model was then changed after runs on closely related cycles, and a few weren't calculated. In rev-vdW-DF2 it grew the metal in 13 of 15 that did (7 if every adsorbate crowds every other, and 4 in RPBE), though two of those were only a Cu precursor's own decomposition. The count stayed at 13 until more of nitrogen's steps were added, which made it 14, but that came after these results had been seen, so the gain is no test. It grew the metal in just 2 of 12 more that had been set aside as poorer tests. It grew a conducting nitride in 2 of 10 that did, and only from 450 °C. Of 28 that gave an oxide, another nitride or nothing, it wrongly grew the conductor in 11 (4 with that crowding), and nothing in 14. With O₂ or O₃ as the only co-reactant, all 12 processes of Co, Cu, Ni and W really gave oxides, but it gave the metal in 7. It was off by a mean 122 K (23% of the absolute temperature; +89 K with its sign) in 11 lowest reported temperatures of growth, most of all on the nitrides, against 79 K for guessing their median. In 11 temperatures of decomposition, many only bounds and none on Cu or Ni, it was off by 264 K (51%; +264 K), or 135 K (26%; +84 K) with graphite, against 66 K. Those figures count as 650 °C the 2 that didn't grow below that, and the 7 that didn't decompose (1 with graphite)."], "members": [{"member": "Al(C2H5)3", "note": "None up to 923 K in rev-vdW-DF2, r²SCAN+rVV10, optB88-vdW and RPBE. As the precursor lands, a ligand already lets go of much of its hold on the metal, so its binding includes that, and its first barriers aren't those of the whole molecule. Whether a search finds such a form is partly chance, and can make similar precursors' binding differ by over 2 eV. The precursor's carbon has no sink in the model's main runs, so any that stays shuts the face, and limits the growth by assumption. A lack of deposition by the precursor alone, or a window's upper end, is therefore no sign that it's stable. In the other limit, if its carbon can also become graphite with no barrier, which may be too easy, the precursor alone first goes on depositing at 475 °C in rev-vdW-DF2. Only bare C atoms and chains become graphite, so any other fragments can jam the face, and delay that by over 100 K. Each functional takes free Co(iPr-amd)2 at its own lowest spin, with 1 unpaired electron in rev-vdW-DF2, but 3 in r²SCAN+rVV10 and 3 in RPBE. On the face they all began from rev-vdW-DF2's spin, so one that favours another may bind it too weakly, by up to several tenths of an eV."}, {"member": "Al(CH3)2Cl and then H2", "note": "None up to 923 K in RPBE. With shared crowding, 648 K. The cycles already deposit from 523 K in rev-vdW-DF2 (solid AlN) and 523 K in optB88-vdW (solid AlN), and only the favouring of that solid keeps this from counting. How much of it would form wasn't calculated. At 375 °C rev-vdW-DF2 favours solid AlN after Co(iPr-amd)2, by 1.12 eV an atom; and C after Al(CH3)2Cl, by 1.17 eV an atom. The model keeps such atoms on top, for another dose to remove, so a real film may be less pure, or that solid. As the precursor lands, a ligand already lets go of much of its hold on the metal, so its binding includes that, and its first barriers aren't those of the whole molecule. Whether a search finds such a form is partly chance, and can make similar precursors' binding differ by over 2 eV. The precursor's carbon has no sink in the model's main runs, so any that stays shuts the face, and limits the growth by assumption. A lack of deposition by the precursor alone, or a window's upper end, is therefore no sign that it's stable. In the other limit, if its carbon can also become graphite with no barrier, which may be too easy, the precursor alone first goes on depositing at 475 °C in rev-vdW-DF2. Only bare C atoms and chains become graphite, so any other fragments can jam the face, and delay that by over 100 K. Each functional takes free Co(iPr-amd)2 at its own lowest spin, with 1 unpaired electron in rev-vdW-DF2, but 3 in r²SCAN+rVV10 and 3 in RPBE. On the face they all began from rev-vdW-DF2's spin, so one that favours another may bind it too weakly, by up to several tenths of an eV.", "rev-vdW-DF2": 598.0, "r²SCAN+rVV10": 748.0, "optB88-vdW": 623.0}, {"member": "Al(CH3)3", "note": "None up to 923 K in rev-vdW-DF2, r²SCAN+rVV10, optB88-vdW and RPBE. As the precursor lands, a ligand already lets go of much of its hold on the metal, so its binding includes that, and its first barriers aren't those of the whole molecule. Whether a search finds such a form is partly chance, and can make similar precursors' binding differ by over 2 eV. The precursor's carbon has no sink in the model's main runs, so any that stays shuts the face, and limits the growth by assumption. A lack of deposition by the precursor alone, or a window's upper end, is therefore no sign that it's stable. In the other limit, if its carbon can also become graphite with no barrier, which may be too easy, the precursor alone first goes on depositing at 475 °C in rev-vdW-DF2. Only bare C atoms and chains become graphite, so any other fragments can jam the face, and delay that by over 100 K. Each functional takes free Co(iPr-amd)2 at its own lowest spin, with 1 unpaired electron in rev-vdW-DF2, but 3 in r²SCAN+rVV10 and 3 in RPBE. On the face they all began from rev-vdW-DF2's spin, so one that favours another may bind it too weakly, by up to several tenths of an eV."}, {"member": "Al(CH3)3 and then H2", "note": "None up to 923 K in rev-vdW-DF2, r²SCAN+rVV10, optB88-vdW and RPBE. As the precursor lands, a ligand already lets go of much of its hold on the metal, so its binding includes that, and its first barriers aren't those of the whole molecule. Whether a search finds such a form is partly chance, and can make similar precursors' binding differ by over 2 eV. The precursor's carbon has no sink in the model's main runs, so any that stays shuts the face, and limits the growth by assumption. A lack of deposition by the precursor alone, or a window's upper end, is therefore no sign that it's stable. In the other limit, if its carbon can also become graphite with no barrier, which may be too easy, the precursor alone first goes on depositing at 475 °C in rev-vdW-DF2. Only bare C atoms and chains become graphite, so any other fragments can jam the face, and delay that by over 100 K. Each functional takes free Co(iPr-amd)2 at its own lowest spin, with 1 unpaired electron in rev-vdW-DF2, but 3 in r²SCAN+rVV10 and 3 in RPBE. On the face they all began from rev-vdW-DF2's spin, so one that favours another may bind it too weakly, by up to several tenths of an eV."}, {"member": "Al(CH3CH(CH2)CH3)3", "note": "None up to 923 K in rev-vdW-DF2, r²SCAN+rVV10, optB88-vdW and RPBE. As the precursor lands, a ligand already lets go of much of its hold on the metal, so its binding includes that, and its first barriers aren't those of the whole molecule. Whether a search finds such a form is partly chance, and can make similar precursors' binding differ by over 2 eV. The precursor's carbon has no sink in the model's main runs, so any that stays shuts the face, and limits the growth by assumption. A lack of deposition by the precursor alone, or a window's upper end, is therefore no sign that it's stable. In the other limit, if its carbon can also become graphite with no barrier, which may be too easy, the precursor alone first goes on depositing at 475 °C in rev-vdW-DF2. Only bare C atoms and chains become graphite, so any other fragments can jam the face, and delay that by over 100 K. Each functional takes free Co(iPr-amd)2 at its own lowest spin, with 1 unpaired electron in rev-vdW-DF2, but 3 in r²SCAN+rVV10 and 3 in RPBE. On the face they all began from rev-vdW-DF2's spin, so one that favours another may bind it too weakly, by up to several tenths of an eV."}, {"member": "Al(N(CH3)2)3 and then H2", "note": "None up to 923 K in rev-vdW-DF2, r²SCAN+rVV10, optB88-vdW and RPBE. As the precursor lands, a ligand already lets go of much of its hold on the metal, so its binding includes that, and its first barriers aren't those of the whole molecule. Whether a search finds such a form is partly chance, and can make similar precursors' binding differ by over 2 eV. The precursor's carbon has no sink in the model's main runs, so any that stays shuts the face, and limits the growth by assumption. A lack of deposition by the precursor alone, or a window's upper end, is therefore no sign that it's stable. In the other limit, if its carbon can also become graphite with no barrier, which may be too easy, the precursor alone first goes on depositing at 475 °C in rev-vdW-DF2. Only bare C atoms and chains become graphite, so any other fragments can jam the face, and delay that by over 100 K. Each functional takes free Co(iPr-amd)2 at its own lowest spin, with 1 unpaired electron in rev-vdW-DF2, but 3 in r²SCAN+rVV10 and 3 in RPBE. On the face they all began from rev-vdW-DF2's spin, so one that favours another may bind it too weakly, by up to several tenths of an eV."}, {"member": "AlCl3 and then H2", "note": "None up to 923 K in optB88-vdW and RPBE. With shared crowding, none. As the precursor lands, a ligand already lets go of much of its hold on the metal, so its binding includes that, and its first barriers aren't those of the whole molecule. Whether a search finds such a form is partly chance, and can make similar precursors' binding differ by over 2 eV. The precursor's carbon has no sink in the model's main runs, so any that stays shuts the face, and limits the growth by assumption. A lack of deposition by the precursor alone, or a window's upper end, is therefore no sign that it's stable. In the other limit, if its carbon can also become graphite with no barrier, which may be too easy, the precursor alone first goes on depositing at 475 °C in rev-vdW-DF2. Only bare C atoms and chains become graphite, so any other fragments can jam the face, and delay that by over 100 K. Each functional takes free Co(iPr-amd)2 at its own lowest spin, with 1 unpaired electron in rev-vdW-DF2, but 3 in r²SCAN+rVV10 and 3 in RPBE. On the face they all began from rev-vdW-DF2's spin, so one that favours another may bind it too weakly, by up to several tenths of an eV.", "rev-vdW-DF2": 698.0, "r²SCAN+rVV10": 798.0}, {"member": "AlH(CH3)2", "note": "None up to 923 K in rev-vdW-DF2, r²SCAN+rVV10, optB88-vdW and RPBE. As the precursor lands, a ligand already lets go of much of its hold on the metal, so its binding includes that, and its first barriers aren't those of the whole molecule. Whether a search finds such a form is partly chance, and can make similar precursors' binding differ by over 2 eV. The precursor's carbon has no sink in the model's main runs, so any that stays shuts the face, and limits the growth by assumption. A lack of deposition by the precursor alone, or a window's upper end, is therefore no sign that it's stable. In the other limit, if its carbon can also become graphite with no barrier, which may be too easy, the precursor alone first goes on depositing at 475 °C in rev-vdW-DF2. Only bare C atoms and chains become graphite, so any other fragments can jam the face, and delay that by over 100 K. Each functional takes free Co(iPr-amd)2 at its own lowest spin, with 1 unpaired electron in rev-vdW-DF2, but 3 in r²SCAN+rVV10 and 3 in RPBE. On the face they all began from rev-vdW-DF2's spin, so one that favours another may bind it too weakly, by up to several tenths of an eV."}, {"member": "AlH3(N(CH3)3)", "note": "None up to 923 K in rev-vdW-DF2, r²SCAN+rVV10, optB88-vdW and RPBE. As the precursor lands, a ligand already lets go of much of its hold on the metal, so its binding includes that, and its first barriers aren't those of the whole molecule. Whether a search finds such a form is partly chance, and can make similar precursors' binding differ by over 2 eV. The precursor's carbon has no sink in the model's main runs, so any that stays shuts the face, and limits the growth by assumption. A lack of deposition by the precursor alone, or a window's upper end, is therefore no sign that it's stable. In the other limit, if its carbon can also become graphite with no barrier, which may be too easy, the precursor alone first goes on depositing at 475 °C in rev-vdW-DF2. Only bare C atoms and chains become graphite, so any other fragments can jam the face, and delay that by over 100 K. Each functional takes free Co(iPr-amd)2 at its own lowest spin, with 1 unpaired electron in rev-vdW-DF2, but 3 in r²SCAN+rVV10 and 3 in RPBE. On the face they all began from rev-vdW-DF2's spin, so one that favours another may bind it too weakly, by up to several tenths of an eV."}, {"member": "AlI3 and then H2", "note": "None up to 923 K in RPBE. With shared crowding, 873 K. The cycles already deposit from 623 K in rev-vdW-DF2 (solid AlN), 673 K in r²SCAN+rVV10 (solid AlN) and 623 K in optB88-vdW (solid AlN), and only the favouring of that solid keeps this from counting. How much of it would form wasn't calculated. At 400 °C rev-vdW-DF2 favours solid AlN after Co(iPr-amd)2, by 0.86 eV an atom; and C after AlI3, by 0.73 eV an atom. The model keeps such atoms on top, for another dose to remove, so a real film may be less pure, or that solid. As the precursor lands, a ligand already lets go of much of its hold on the metal, so its binding includes that, and its first barriers aren't those of the whole molecule. Whether a search finds such a form is partly chance, and can make similar precursors' binding differ by over 2 eV. The precursor's carbon has no sink in the model's main runs, so any that stays shuts the face, and limits the growth by assumption. A lack of deposition by the precursor alone, or a window's upper end, is therefore no sign that it's stable. In the other limit, if its carbon can also become graphite with no barrier, which may be too easy, the precursor alone first goes on depositing at 475 °C in rev-vdW-DF2. Only bare C atoms and chains become graphite, so any other fragments can jam the face, and delay that by over 100 K. Each functional takes free Co(iPr-amd)2 at its own lowest spin, with 1 unpaired electron in rev-vdW-DF2, but 3 in r²SCAN+rVV10 and 3 in RPBE. On the face they all began from rev-vdW-DF2's spin, so one that favours another may bind it too weakly, by up to several tenths of an eV.", "rev-vdW-DF2": 673.0, "r²SCAN+rVV10": 798.0, "optB88-vdW": 673.0}], "agreement": {"margin": 25.0, "all methods": {"on_each_member's_sign": {"agree": 3, "disagree": 0}, "on_each_pair's_order": {"agree": 2, "disagree": 0, "too_close_to_tell": 1}}, "r²SCAN+rVV10 against rev-vdW-DF2": {"on_each_member's_sign": {"agree": 3, "disagree": 0}, "on_each_pair's_order": {"agree": 2, "disagree": 0, "too_close_to_tell": 1}, "mean_difference": 125.0, "mean_absolute_difference_as_percent_of_the_mean_size": 19.0, "mean_absolute_difference_in_changes_between_members_as_percent_of_their_mean_size": 50.0}, "optB88-vdW against rev-vdW-DF2": {"on_each_member's_sign": {"agree": 2, "disagree": 0}, "on_each_pair's_order": {"agree": 1, "disagree": 0}, "mean_difference": 12.5, "mean_absolute_difference_as_percent_of_the_mean_size": 2.0, "mean_absolute_difference_in_changes_between_members_as_percent_of_their_mean_size": 33.3}}}, {"quantity": "the width of the film's window of self-limited growth up to 400 °C, in K (25 for each temperature in it)", "methods_and_checks": ["Our own mean-field simulations of thermal ALD on one face of the film, every 25 °C from 50 to 650 °C, with rate constants from plane-wave DFT: rev-vdW-DF2's structures and vibrations, and each functional's single points. Doses are 10 Pa of the precursor for 2 s and 100 Pa of each co-reactant for 10 s. optB88-vdW is close kin to rev-vdW-DF2, and RPBE has no dispersion, which can give a molecule a false barrier to landing. The model has only the film's own surface and buries free carbon only where a quantity says so, so it can miss the decomposition that ends a real window. It assumes that by-products never return, so that an uphill cycle can run, that a dose of Si or B limits itself, and that just one layer of a compound film can react in a cycle, and mixes freely. It also assumes that H and a co-reactant's own species don't crowd the precursor's, though in DFT's layers they do. Many windows rest on that, so a note gives rev-vdW-DF2's value with shared crowding where it differs. Each cycle has its own list of steps, whose choice can change a carbon-bearing precursor's growth hundreds of times, and decide whether there is any. A full layer can jam, since a step's products need their whole size in it, which can give a false lack of growth. Growth can be very sensitive to those sizes: making one residue 7% smaller cut one cycle's a hundredfold, and giving fragments that differ only in H their own sizes, in place of one, moved some onsets by over 200 K, in several functionals alike. Growth counts as the film's where it's near its composition, the precursor doesn't go on depositing with its residues, and no one foreign solid stays favoured, with over one atom a nm² of its foreign elements on the face, through all the doses (in unlimited growth, the precursor's) of the last cycle, or of most of the last ones where they swing. One usually is after some dose, so a real film may be impure. Growth doesn't count as self-limited where a longer dose of the precursor, or of a co-reactant with Al or Zn, was found to raise the deposit steeply, to several layers. All four functionals put every checked deposition from a halide, a carbonyl or RuO4 too far uphill, by about half of its enthalpy's mean size, so a lack of growth, or etching, may be false even where they agree. This model missed our pass mark against published processes (70% of each outcome right, and temperatures within 50 K, better than guessing their median and 75% in order). So did an earlier version, whose cases guided its changes. It ran at its own doses, on flat faces, and is fitted to no case, but wasn't built blind to any. Growth counted, self-limited or not, at any temperature that the paper tried, unless one foreign solid stayed favoured. The figures are rev-vdW-DF2's. Its new cases are too few for a pass. Of 6 processes that grew the metal, it grew it in 3, but all of those are just old cases with one more dose. In 6 that grew an oxide or a nitride, it grew no metal, but nothing else either. For 7 precursors, its temperatures of decomposition were a mean 219 K from the published ones (42% of the absolute temperature; +162 K with its sign), or 120 K (23%; +40 K) if their carbon can become graphite, against 85 K for guessing their median. Many of the published ones are only upper bounds, and one is disputed. On the old cases, which are no test of the changes, it grew the metal in 19 of the 24 that did (RPBE in 4, and rev-vdW-DF2 in 2 if every adsorbate crowds every other), and wrongly in 3 of the 11 that didn't. It was off by 78 K (16%; +58 K) in 18 lowest reported temperatures of growth, against 47 K for guessing, and by 267 K (50%; +255 K) in 8 of decomposition, or 126 K (24%; +37 K) with graphite, against 86 K. Temperatures outside 50 to 650 °C count as those ends, and without graphite 9 of the 15 precursors didn't decompose below 650 °C. Most of the processes that grew the metal burn the ligands of Ru, Rh or Ir, and none confirms the model's growth from a chloride, or of a silicide or an aluminide. The model also missed our pass mark on published processes for Co, Cu, Ni, Pt, W and four nitrides, with no silicide or aluminide among them. They were listed beforehand, but the model was then changed after runs on closely related cycles, and a few weren't calculated. In rev-vdW-DF2 it grew the metal in 13 of 15 that did (7 if every adsorbate crowds every other, and 4 in RPBE), though two of those were only a Cu precursor's own decomposition. The count stayed at 13 until more of nitrogen's steps were added, which made it 14, but that came after these results had been seen, so the gain is no test. It grew the metal in just 2 of 12 more that had been set aside as poorer tests. It grew a conducting nitride in 2 of 10 that did, and only from 450 °C. Of 28 that gave an oxide, another nitride or nothing, it wrongly grew the conductor in 11 (4 with that crowding), and nothing in 14. With O₂ or O₃ as the only co-reactant, all 12 processes of Co, Cu, Ni and W really gave oxides, but it gave the metal in 7. It was off by a mean 122 K (23% of the absolute temperature; +89 K with its sign) in 11 lowest reported temperatures of growth, most of all on the nitrides, against 79 K for guessing their median. In 11 temperatures of decomposition, many only bounds and none on Cu or Ni, it was off by 264 K (51%; +264 K), or 135 K (26%; +84 K) with graphite, against 66 K. Those figures count as 650 °C the 2 that didn't grow below that, and the 7 that didn't decompose (1 with graphite)."], "members": [{"member": "Al(C2H5)3", "note": "As the precursor lands, a ligand already lets go of much of its hold on the metal, so its binding includes that, and its first barriers aren't those of the whole molecule. Whether a search finds such a form is partly chance, and can make similar precursors' binding differ by over 2 eV. The precursor's carbon has no sink in the model's main runs, so any that stays shuts the face, and limits the growth by assumption. A lack of deposition by the precursor alone, or a window's upper end, is therefore no sign that it's stable. In the other limit, if its carbon can also become graphite with no barrier, which may be too easy, the precursor alone first goes on depositing at 475 °C in rev-vdW-DF2. Only bare C atoms and chains become graphite, so any other fragments can jam the face, and delay that by over 100 K. Each functional takes free Co(iPr-amd)2 at its own lowest spin, with 1 unpaired electron in rev-vdW-DF2, but 3 in r²SCAN+rVV10 and 3 in RPBE. On the face they all began from rev-vdW-DF2's spin, so one that favours another may bind it too weakly, by up to several tenths of an eV.", "rev-vdW-DF2": 0.0, "r²SCAN+rVV10": 0.0, "optB88-vdW": 0.0, "RPBE": 0.0}, {"member": "Al(CH3)2Cl and then H2", "note": "With shared crowding, 50 K. At 375 °C rev-vdW-DF2 favours solid AlN after Co(iPr-amd)2, by 1.12 eV an atom; and C after Al(CH3)2Cl, by 1.17 eV an atom. The model keeps such atoms on top, for another dose to remove, so a real film may be less pure, or that solid. As the precursor lands, a ligand already lets go of much of its hold on the metal, so its binding includes that, and its first barriers aren't those of the whole molecule. Whether a search finds such a form is partly chance, and can make similar precursors' binding differ by over 2 eV. The precursor's carbon has no sink in the model's main runs, so any that stays shuts the face, and limits the growth by assumption. A lack of deposition by the precursor alone, or a window's upper end, is therefore no sign that it's stable. In the other limit, if its carbon can also become graphite with no barrier, which may be too easy, the precursor alone first goes on depositing at 475 °C in rev-vdW-DF2. Only bare C atoms and chains become graphite, so any other fragments can jam the face, and delay that by over 100 K. Each functional takes free Co(iPr-amd)2 at its own lowest spin, with 1 unpaired electron in rev-vdW-DF2, but 3 in r²SCAN+rVV10 and 3 in RPBE. On the face they all began from rev-vdW-DF2's spin, so one that favours another may bind it too weakly, by up to several tenths of an eV.", "rev-vdW-DF2": 100.0, "r²SCAN+rVV10": 0.0, "optB88-vdW": 75.0, "RPBE": 0.0}, {"member": "Al(CH3)3", "note": "As the precursor lands, a ligand already lets go of much of its hold on the metal, so its binding includes that, and its first barriers aren't those of the whole molecule. Whether a search finds such a form is partly chance, and can make similar precursors' binding differ by over 2 eV. The precursor's carbon has no sink in the model's main runs, so any that stays shuts the face, and limits the growth by assumption. A lack of deposition by the precursor alone, or a window's upper end, is therefore no sign that it's stable. In the other limit, if its carbon can also become graphite with no barrier, which may be too easy, the precursor alone first goes on depositing at 475 °C in rev-vdW-DF2. Only bare C atoms and chains become graphite, so any other fragments can jam the face, and delay that by over 100 K. Each functional takes free Co(iPr-amd)2 at its own lowest spin, with 1 unpaired electron in rev-vdW-DF2, but 3 in r²SCAN+rVV10 and 3 in RPBE. On the face they all began from rev-vdW-DF2's spin, so one that favours another may bind it too weakly, by up to several tenths of an eV.", "rev-vdW-DF2": 0.0, "r²SCAN+rVV10": 0.0, "optB88-vdW": 0.0, "RPBE": 0.0}, {"member": "Al(CH3)3 and then H2", "note": "As the precursor lands, a ligand already lets go of much of its hold on the metal, so its binding includes that, and its first barriers aren't those of the whole molecule. Whether a search finds such a form is partly chance, and can make similar precursors' binding differ by over 2 eV. The precursor's carbon has no sink in the model's main runs, so any that stays shuts the face, and limits the growth by assumption. A lack of deposition by the precursor alone, or a window's upper end, is therefore no sign that it's stable. In the other limit, if its carbon can also become graphite with no barrier, which may be too easy, the precursor alone first goes on depositing at 475 °C in rev-vdW-DF2. Only bare C atoms and chains become graphite, so any other fragments can jam the face, and delay that by over 100 K. Each functional takes free Co(iPr-amd)2 at its own lowest spin, with 1 unpaired electron in rev-vdW-DF2, but 3 in r²SCAN+rVV10 and 3 in RPBE. On the face they all began from rev-vdW-DF2's spin, so one that favours another may bind it too weakly, by up to several tenths of an eV.", "rev-vdW-DF2": 0.0, "r²SCAN+rVV10": 0.0, "optB88-vdW": 0.0, "RPBE": 0.0}, {"member": "Al(CH3CH(CH2)CH3)3", "note": "As the precursor lands, a ligand already lets go of much of its hold on the metal, so its binding includes that, and its first barriers aren't those of the whole molecule. Whether a search finds such a form is partly chance, and can make similar precursors' binding differ by over 2 eV. The precursor's carbon has no sink in the model's main runs, so any that stays shuts the face, and limits the growth by assumption. A lack of deposition by the precursor alone, or a window's upper end, is therefore no sign that it's stable. In the other limit, if its carbon can also become graphite with no barrier, which may be too easy, the precursor alone first goes on depositing at 475 °C in rev-vdW-DF2. Only bare C atoms and chains become graphite, so any other fragments can jam the face, and delay that by over 100 K. Each functional takes free Co(iPr-amd)2 at its own lowest spin, with 1 unpaired electron in rev-vdW-DF2, but 3 in r²SCAN+rVV10 and 3 in RPBE. On the face they all began from rev-vdW-DF2's spin, so one that favours another may bind it too weakly, by up to several tenths of an eV.", "rev-vdW-DF2": 0.0, "r²SCAN+rVV10": 0.0, "optB88-vdW": 0.0, "RPBE": 0.0}, {"member": "Al(N(CH3)2)3 and then H2", "note": "As the precursor lands, a ligand already lets go of much of its hold on the metal, so its binding includes that, and its first barriers aren't those of the whole molecule. Whether a search finds such a form is partly chance, and can make similar precursors' binding differ by over 2 eV. The precursor's carbon has no sink in the model's main runs, so any that stays shuts the face, and limits the growth by assumption. A lack of deposition by the precursor alone, or a window's upper end, is therefore no sign that it's stable. In the other limit, if its carbon can also become graphite with no barrier, which may be too easy, the precursor alone first goes on depositing at 475 °C in rev-vdW-DF2. Only bare C atoms and chains become graphite, so any other fragments can jam the face, and delay that by over 100 K. Each functional takes free Co(iPr-amd)2 at its own lowest spin, with 1 unpaired electron in rev-vdW-DF2, but 3 in r²SCAN+rVV10 and 3 in RPBE. On the face they all began from rev-vdW-DF2's spin, so one that favours another may bind it too weakly, by up to several tenths of an eV.", "rev-vdW-DF2": 0.0, "r²SCAN+rVV10": 0.0, "optB88-vdW": 0.0, "RPBE": 0.0}, {"member": "AlCl3 and then H2", "note": "As the precursor lands, a ligand already lets go of much of its hold on the metal, so its binding includes that, and its first barriers aren't those of the whole molecule. Whether a search finds such a form is partly chance, and can make similar precursors' binding differ by over 2 eV. The precursor's carbon has no sink in the model's main runs, so any that stays shuts the face, and limits the growth by assumption. A lack of deposition by the precursor alone, or a window's upper end, is therefore no sign that it's stable. In the other limit, if its carbon can also become graphite with no barrier, which may be too easy, the precursor alone first goes on depositing at 475 °C in rev-vdW-DF2. Only bare C atoms and chains become graphite, so any other fragments can jam the face, and delay that by over 100 K. Each functional takes free Co(iPr-amd)2 at its own lowest spin, with 1 unpaired electron in rev-vdW-DF2, but 3 in r²SCAN+rVV10 and 3 in RPBE. On the face they all began from rev-vdW-DF2's spin, so one that favours another may bind it too weakly, by up to several tenths of an eV.", "rev-vdW-DF2": 0.0, "r²SCAN+rVV10": 0.0, "optB88-vdW": 0.0, "RPBE": 0.0}, {"member": "AlH(CH3)2", "note": "As the precursor lands, a ligand already lets go of much of its hold on the metal, so its binding includes that, and its first barriers aren't those of the whole molecule. Whether a search finds such a form is partly chance, and can make similar precursors' binding differ by over 2 eV. The precursor's carbon has no sink in the model's main runs, so any that stays shuts the face, and limits the growth by assumption. A lack of deposition by the precursor alone, or a window's upper end, is therefore no sign that it's stable. In the other limit, if its carbon can also become graphite with no barrier, which may be too easy, the precursor alone first goes on depositing at 475 °C in rev-vdW-DF2. Only bare C atoms and chains become graphite, so any other fragments can jam the face, and delay that by over 100 K. Each functional takes free Co(iPr-amd)2 at its own lowest spin, with 1 unpaired electron in rev-vdW-DF2, but 3 in r²SCAN+rVV10 and 3 in RPBE. On the face they all began from rev-vdW-DF2's spin, so one that favours another may bind it too weakly, by up to several tenths of an eV.", "rev-vdW-DF2": 0.0, "r²SCAN+rVV10": 0.0, "optB88-vdW": 0.0, "RPBE": 0.0}, {"member": "AlH3(N(CH3)3)", "note": "As the precursor lands, a ligand already lets go of much of its hold on the metal, so its binding includes that, and its first barriers aren't those of the whole molecule. Whether a search finds such a form is partly chance, and can make similar precursors' binding differ by over 2 eV. The precursor's carbon has no sink in the model's main runs, so any that stays shuts the face, and limits the growth by assumption. A lack of deposition by the precursor alone, or a window's upper end, is therefore no sign that it's stable. In the other limit, if its carbon can also become graphite with no barrier, which may be too easy, the precursor alone first goes on depositing at 475 °C in rev-vdW-DF2. Only bare C atoms and chains become graphite, so any other fragments can jam the face, and delay that by over 100 K. Each functional takes free Co(iPr-amd)2 at its own lowest spin, with 1 unpaired electron in rev-vdW-DF2, but 3 in r²SCAN+rVV10 and 3 in RPBE. On the face they all began from rev-vdW-DF2's spin, so one that favours another may bind it too weakly, by up to several tenths of an eV.", "rev-vdW-DF2": 0.0, "r²SCAN+rVV10": 0.0, "optB88-vdW": 0.0, "RPBE": 0.0}, {"member": "AlI3 and then H2", "note": "With shared crowding, 0 K. At 400 °C rev-vdW-DF2 favours solid AlN after Co(iPr-amd)2, by 0.86 eV an atom; and C after AlI3, by 0.73 eV an atom. The model keeps such atoms on top, for another dose to remove, so a real film may be less pure, or that solid. As the precursor lands, a ligand already lets go of much of its hold on the metal, so its binding includes that, and its first barriers aren't those of the whole molecule. Whether a search finds such a form is partly chance, and can make similar precursors' binding differ by over 2 eV. The precursor's carbon has no sink in the model's main runs, so any that stays shuts the face, and limits the growth by assumption. A lack of deposition by the precursor alone, or a window's upper end, is therefore no sign that it's stable. In the other limit, if its carbon can also become graphite with no barrier, which may be too easy, the precursor alone first goes on depositing at 475 °C in rev-vdW-DF2. Only bare C atoms and chains become graphite, so any other fragments can jam the face, and delay that by over 100 K. Each functional takes free Co(iPr-amd)2 at its own lowest spin, with 1 unpaired electron in rev-vdW-DF2, but 3 in r²SCAN+rVV10 and 3 in RPBE. On the face they all began from rev-vdW-DF2's spin, so one that favours another may bind it too weakly, by up to several tenths of an eV.", "rev-vdW-DF2": 25.0, "r²SCAN+rVV10": 0.0, "optB88-vdW": 25.0, "RPBE": 0.0}], "agreement": {"margin": 25.0, "all methods but RPBE": {"on_each_member's_sign": {"agree": 0, "disagree": 0, "too_close_to_tell": 10}, "on_each_pair's_order": {"agree": 0, "disagree": 0, "too_close_to_tell": 45}}, "all methods": {"on_each_member's_sign": {"agree": 0, "disagree": 0, "too_close_to_tell": 10}, "on_each_pair's_order": {"agree": 0, "disagree": 0, "too_close_to_tell": 45}}, "r²SCAN+rVV10 against rev-vdW-DF2": {"on_each_member's_sign": {"agree": 0, "disagree": 0, "too_close_to_tell": 10}, "on_each_pair's_order": {"agree": 0, "disagree": 0, "too_close_to_tell": 45}, "mean_difference": -12.5, "mean_absolute_difference_as_percent_of_the_mean_size": null, "mean_absolute_difference_in_changes_between_members_as_percent_of_their_mean_size": null}, "optB88-vdW against rev-vdW-DF2": {"on_each_member's_sign": {"agree": 1, "disagree": 0, "too_close_to_tell": 9}, "on_each_pair's_order": {"agree": 9, "disagree": 0, "too_close_to_tell": 36}, "mean_difference": -2.5, "mean_absolute_difference_as_percent_of_the_mean_size": null, "mean_absolute_difference_in_changes_between_members_as_percent_of_their_mean_size": null}, "RPBE against rev-vdW-DF2": {"on_each_member's_sign": {"agree": 0, "disagree": 0, "too_close_to_tell": 10}, "on_each_pair's_order": {"agree": 0, "disagree": 0, "too_close_to_tell": 45}, "mean_difference": -12.5, "mean_absolute_difference_as_percent_of_the_mean_size": null, "mean_absolute_difference_in_changes_between_members_as_percent_of_their_mean_size": null}}}]}